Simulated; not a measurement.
{"series": "Adsorption of Ru(EtCp)2 on monoclinic HfO₂(001)", "what_changes": "how the surface is ended", "about": "These values are gathered from the members' own records, and the series may have further members that aren't given here. A pair of members is compared in the methods that have both. The methods disagree on it if two put it in opposite orders, each by more than any stated margin, and it's otherwise too close to tell if one is within that margin. Signs are counted likewise. A percentage is null where the mean size is within the margin. Agreement between methods doesn't show that they're right.", "quantities": [{"quantity": "adsorption energy, in eV", "methods_and_checks": ["Plane-wave PAW DFT, with one adsorbate in a periodic slab's cell. A learned potential proposed the poses, r²SCAN+rVV10 relaxed the best, and the other functionals took its lowest structure, which they relaxed again on metals and left as it was elsewhere, so another form may be lower in them. Each value is for the lowest structure found in which the adsorbate stays whole, counted from the clean slab and the free adsorbate, and is negative for binding. A member that reacted in every start, or in effect in its lowest structure, is missing. Reactions weren't searched for and no barrier was calculated, so a member with no remark on a lower product may be only metastable too. Members can also differ in their cell, as each one's coverage shows, and unlike surfaces in their slab's thickness and in how fully they're ended."], "members": [{"member": "bare monoclinic HfO₂(001)", "note": "0.9 per nm²; Ru bonded to the surface's O at 2.07 Å, with 3 Ru–C bonds much stretched, with 1 Hf–O bond of the slab opened; counted from a metastable form of the clean slab; its class is unchecked against measurements; its own record has a doubt", "r²SCAN+rVV10": -1.38, "rev-vdW-DF2": -0.81, "RPBE-D3": -0.71, "HSE06-D3": -1.56, "ωB97M-V": -1.35}, {"member": "fluorinated monoclinic HfO₂(001), with 7.6 bridging F per nm²", "note": "0.9 per nm²; C bonded to the surface's Hf at 2.83 Å; counted from a metastable form of the clean slab; its class is unchecked against measurements", "r²SCAN+rVV10": -1.03, "rev-vdW-DF2": -0.8, "RPBE-D3": -0.86, "HSE06-D3": -1.16, "ωB97M-V": -1.1}, {"member": "aminated monoclinic HfO₂(001), with 3.8 bridging NH₂ and 3.8 bridging OH per nm²", "note": "0.9 per nm²; no bond to the surface; counted from a metastable form of the clean slab; its class is unchecked against measurements", "r²SCAN+rVV10": -0.95, "rev-vdW-DF2": -0.78, "RPBE-D3": -1.01, "HSE06-D3": -1.15, "ωB97M-V": -1.06}, {"member": "hydroxylated monoclinic HfO₂(001), with 7.6 bridging OH per nm²", "note": "0.9 per nm²; no bond to the surface; its class is unchecked against measurements", "r²SCAN+rVV10": -1.1, "rev-vdW-DF2": -0.88, "RPBE-D3": -1.1, "HSE06-D3": -1.27, "ωB97M-V": -1.2}], "agreement": {"margin": 0.05, "all methods": {"on_each_member's_sign": {"agree": 4, "disagree": 0}, "on_each_pair's_order": {"agree": 2, "disagree": 4}}, "rev-vdW-DF2 against r²SCAN+rVV10": {"on_each_member's_sign": {"agree": 4, "disagree": 0}, "on_each_pair's_order": {"agree": 2, "disagree": 1, "too_close_to_tell": 3}, "mean_difference": 0.297, "mean_absolute_difference_as_percent_of_the_mean_size": 26.7, "mean_absolute_difference_in_changes_between_members_as_percent_of_their_mean_size": 89.0}, "RPBE-D3 against r²SCAN+rVV10": {"on_each_member's_sign": {"agree": 4, "disagree": 0}, "on_each_pair's_order": {"agree": 2, "disagree": 4}, "mean_difference": 0.195, "mean_absolute_difference_as_percent_of_the_mean_size": 20.2, "mean_absolute_difference_in_changes_between_members_as_percent_of_their_mean_size": 173.5}, "HSE06-D3 against r²SCAN+rVV10": {"on_each_member's_sign": {"agree": 4, "disagree": 0}, "on_each_pair's_order": {"agree": 5, "disagree": 0, "too_close_to_tell": 1}, "mean_difference": -0.17, "mean_absolute_difference_as_percent_of_the_mean_size": 15.2, "mean_absolute_difference_in_changes_between_members_as_percent_of_their_mean_size": 16.2}, "ωB97M-V against r²SCAN+rVV10": {"on_each_member's_sign": {"agree": 4, "disagree": 0}, "on_each_pair's_order": {"agree": 5, "disagree": 0, "too_close_to_tell": 1}, "mean_difference": -0.0625, "mean_absolute_difference_as_percent_of_the_mean_size": 7.0, "mean_absolute_difference_in_changes_between_members_as_percent_of_their_mean_size": 33.1}}}]}